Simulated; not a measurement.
{"subject": "Diffusion of Ir's own atoms along the coincidence interface of Ir(111) with two sheets of graphene", "series": ["Solutes and the host's own atoms diffusing along the coincidence interface of Ir(111) with two sheets of graphene, in which the moving element changes", "Diffusion of the host's own atoms along interfaces of Ir (fcc), in which the liner or cap changes"], "method": "Plane-wave PAW r²SCAN+rVV10, at a cutoff of 570 eV, with no spin–orbit coupling, zero-point energy, tunnelling or entropy. The periodic cell has 142 sites and one defect, 9.8 Å from its images. Its size is fixed, as are the atoms at its second interface, 14.4 Å away through the Ir and 6.8 Å on the other side. The sheets were kept from sliding as a whole. The perfect crystal's cell has 108 sites, and meshes that are about as dense. A learned potential proposed the defect's forms and the hops between them, some of several atoms at once, from 4.5 Å into the Ir, where heights are negative, to 1.0 Å beyond the interface. An optimiser of ours then relaxed on r²SCAN+rVV10's forces the forms that might be lowest, and the forms and saddles of the lowest routes, aiming at 0.03 eV/Å, on 6 k-points and with a Gaussian smearing of 0.25 eV. Those runs had no spin. Hops in which atoms pass from site to site in a ring round the cell were left out. Each relaxed hop was traced from end to end, in steps that move no atom by more than about 1 Å, so a short one may have no points but its ends and its top. No frequencies were calculated. Each energy is a single point on 36 k-points, with a search for lower electronic states, extrapolated from a smearing of 0.15 eV. There the program solves a few k-points and interpolates to the rest, and the search's trials take a coarser mesh. The other methods are such single points on r²SCAN+rVV10's deciding structures, on 36 k-points, scaled to their own volume of Ir: rev-vdW-DF2 (390 eV, lengths × 1.0068) and RPBE+D4 (390 eV, lengths × 0.9969). Lengths, charges and moments are r²SCAN+rVV10's. A route is a chain of hops that carries the defect on without end, at least partly along the named direction, and its migration barrier is its highest point over that defect's lowest form. An activation energy adds the cost of forming that defect, with the host's atoms taken from or given to the perfect crystal.", "known_errors": "In random cases without a gap, a second search, twice as hard and on another potential, changed the easiest direction's value by 0.03 eV on average (2% of the mean value), and by over 0.1 eV in 4 of 32, and the other direction's by 0.02 eV on average (1% of the mean value), and by over 0.1 eV in 3 of 32. In tests, mostly of metals' grain boundaries, a new search in a cell of about twice the area changed the easiest direction's value by 0.15 eV on average (8% of the mean value), and by over 0.1 eV in 7 of 12, and the other direction's by 0.13 eV on average (6% of the mean value), and by over 0.1 eV in 3 of 11. One ordered boundary or interface at 0 K isn't a real one, which is more disordered and has many routes.", "lab_check": "This sort missed its lab check, of activation energies along wires' interfaces. Differences between liners or caps were off by 0.39 eV, or 128% of their measured size. Real liners and caps are often amorphous, and ours are crystals.", "clean_interface": {"method": "r²SCAN+rVV10", "surface_cells_of_wire_and_partner": [13, 16], "angle_between_their_shortest_lattice_vectors_deg": 13.9, "wire_strain_percent": 0, "partner_principal_strains_percent": [-0.5, -0.5], "wire_thickness_A": 14.4, "partner_thickness_A": 6.8, "wire_atoms_in_a_full_layer": 13, "wire_atoms_added_at_the_interface": 0, "wires_outer_layers": [{"atoms": 13, "spacing_from_the_partners_first_layer_A": 3.46}], "pairs_across_the_interface": {"Ir-C": {"shortest_A": 3.44}}, "work_of_separation_J_m2": 0.58, "work_of_parting_one_layer_within_the_wire_J_m2": 6.01, "found_by": "learned potentials' searches over translations and the number of the wire's atoms, with the lowest forms relaxed in r²SCAN+rVV10. The orientation and termination were chosen, and the interface was kept sharp."}, "in_the_perfect_crystal": [{"defect": "the Ir vacancy", "searched": {"PET-MAD": {"starts": 5, "forms": 1, "paths": 1}, "r²SCAN+rVV10": {"forms": 1, "paths": 1}}, "forms": [{"form": "A", "emptiest_Ir_site_before_it_was_emptied": {"neighbours_A": {"Ir": [2.71, 2.71, 2.71, 2.71, 2.71, 2.71, 2.71, 2.71, 2.71, 2.71, 2.71, 2.71]}, "next_atom_beyond_those_A": 3.83, "Voronoi_volume_A3": 14.1}, "nearest_atom_to_that_site_now_A": 2.67, "over_the_lowest_form_eV": {"r²SCAN+rVV10": 0.0}}], "formation_energy_eV": {"r²SCAN+rVV10": 1.86, "rev-vdW-DF2": 1.79, "RPBE+D4": 2.53}, "main_hops": [{"hop": 1, "between_forms": ["A", "A"], "atoms_that_move_A": [["Ir", 2.63]], "Ir_at_the_top": {"neighbours_A": {"Ir": [2.48, 2.48, 2.48, 2.48, 2.89, 2.9, 2.9, 2.9]}, "next_atom_beyond_those_A": 3.58, "Voronoi_volume_A3": 17.5, "Bader_charge_e": 0.09}, "top_over_its_two_ends_eV": {"r²SCAN+rVV10": [2.75, 2.75]}, "top_over_the_lowest_form_eV": {"r²SCAN+rVV10": 2.75}}], "lowest_route_in_any_direction": {"hops_in_a_repeat": 1, "repeat_A": 2.72, "highest_hop": 1, "migration_barrier_eV": {"r²SCAN+rVV10": 2.75, "rev-vdW-DF2": 2.59, "RPBE+D4": 2.86}}}, {"defect": "the Ir interstitial", "searched": {"PET-MAD": {"starts": 32, "forms": 1, "paths": 61}, "r²SCAN+rVV10": {"forms": 1, "paths": 1}}, "forms": [{"form": "A", "Ir_atom_farthest_off_a_site": {"neighbours_A": {"Ir": [2.19, 2.38, 2.38, 2.39, 2.39, 2.75, 2.88, 2.9, 2.9, 2.92]}, "next_atom_beyond_those_A": 3.79, "Voronoi_volume_A3": 12.6, "from_the_nearest_Ir_site_A": 1.1, "Bader_charge_e": -0.03}, "host_atoms_well_off_their_sites": 2, "over_the_lowest_form_eV": {"r²SCAN+rVV10": 0.0}}], "formation_energy_eV": {"r²SCAN+rVV10": 9.79, "rev-vdW-DF2": 9.09, "RPBE+D4": 10.36}, "main_hops": [{"hop": 1, "between_forms": ["A", "A"], "atoms_that_move_A": [["Ir", 1.16], ["Ir", 0.81], ["Ir", 0.8]], "Ir_at_the_top": {"neighbours_A": {"Ir": [2.22, 2.3, 2.35, 2.35, 2.41, 2.54]}, "next_atom_beyond_those_A": 2.97, "Voronoi_volume_A3": 12.4, "Bader_charge_e": 0.02}, "top_over_its_two_ends_eV": {"r²SCAN+rVV10": [0.1, 0.1]}, "top_over_the_lowest_form_eV": {"r²SCAN+rVV10": 0.1}}], "lowest_route_in_any_direction": {"hops_in_a_repeat": 2, "repeat_A": 3.83, "highest_hop": 1, "migration_barrier_eV": {"r²SCAN+rVV10": 0.1, "rev-vdW-DF2": 0.09, "RPBE+D4": 0.13}}}], "at_the_interface": [{"defect": "the Ir vacancy", "searched": {"PET-MAD": {"starts": 42, "forms": 10, "paths": 52}, "r²SCAN+rVV10": {"forms": 8, "paths": 4, "further_tops_looked_at": 16}}, "forms": [{"form": "A", "emptiest_Ir_site_before_it_was_emptied": {"height_A": -3.9, "neighbours_A": {"Ir": [2.67, 2.68, 2.68, 2.7, 2.7, 2.7, 2.71, 2.71, 2.71, 2.71, 2.71, 2.71]}, "next_atom_beyond_those_A": 3.81, "Voronoi_volume_A3": 13.9}, "nearest_atom_to_that_site_now_A": 2.56, "over_the_lowest_form_eV": {"r²SCAN+rVV10": 0.0}}, {"form": "B", "emptiest_Ir_site_before_it_was_emptied": {"height_A": -3.9, "neighbours_A": {"Ir": [2.67, 2.68, 2.68, 2.7, 2.7, 2.7, 2.71, 2.71, 2.71, 2.71, 2.71, 2.71]}, "next_atom_beyond_those_A": 3.81, "Voronoi_volume_A3": 13.9}, "nearest_atom_to_that_site_now_A": 2.56, "over_the_lowest_form_eV": {"r²SCAN+rVV10": 0.01}}, {"form": "C", "emptiest_Ir_site_before_it_was_emptied": {"height_A": -3.9, "neighbours_A": {"Ir": [2.67, 2.68, 2.68, 2.7, 2.7, 2.7, 2.71, 2.71, 2.71, 2.71, 2.71, 2.71]}, "next_atom_beyond_those_A": 3.81, "Voronoi_volume_A3": 13.9}, "nearest_atom_to_that_site_now_A": 2.57, "over_the_lowest_form_eV": {"r²SCAN+rVV10": 0.01}}, {"form": "D", "emptiest_Ir_site_before_it_was_emptied": {"height_A": -1.73, "neighbours_A": {"Ir": [2.67, 2.67, 2.68, 2.71, 2.71, 2.71, 2.71, 2.71, 2.71]}, "next_atom_beyond_those_A": 3.63, "Voronoi_volume_A3": 17.5}, "nearest_atom_to_that_site_now_A": 2.61, "over_the_lowest_form_eV": {"r²SCAN+rVV10": 0.62}}, {"form": "E", "emptiest_Ir_site_before_it_was_emptied": {"height_A": -1.73, "neighbours_A": {"Ir": [2.67, 2.68, 2.68, 2.71, 2.71, 2.71, 2.71, 2.71, 2.71]}, "next_atom_beyond_those_A": 3.52, "Voronoi_volume_A3": 17.4}, "nearest_atom_to_that_site_now_A": 2.61, "over_the_lowest_form_eV": {"r²SCAN+rVV10": 0.64}}], "formation_energy_eV": {"r²SCAN+rVV10": 1.22, "rev-vdW-DF2": 1.26, "RPBE+D4": 1.98}, "main_hops": [{"hop": 1, "between_forms": ["B", "C"], "atoms_that_move_A": [["Ir", 2.64]], "Ir_at_the_top": {"height_A": -3.73, "neighbours_A": {"Ir": [2.45, 2.47, 2.48, 2.57, 2.66, 2.68]}, "next_atom_beyond_those_A": 3.02, "Voronoi_volume_A3": 17.1, "Bader_charge_e": 0.16}, "top_over_its_two_ends_eV": {"r²SCAN+rVV10": [2.33, 2.33]}, "top_over_the_lowest_form_eV": {"r²SCAN+rVV10": 2.34}}, {"hop": 2, "between_forms": ["B", "C"], "atoms_that_move_A": [["Ir", 2.63]], "Ir_at_the_top": {"height_A": -3.73, "neighbours_A": {"Ir": [2.46, 2.47, 2.48, 2.57, 2.66, 2.68]}, "next_atom_beyond_those_A": 3.03, "Voronoi_volume_A3": 17.1, "Bader_charge_e": 0.16}, "top_over_its_two_ends_eV": {"r²SCAN+rVV10": [2.33, 2.33]}, "top_over_the_lowest_form_eV": {"r²SCAN+rVV10": 2.34}}, {"hop": 3, "between_forms": ["A", "A"], "atoms_that_move_A": [["Ir", 2.64]], "Ir_at_the_top": {"height_A": -3.76, "neighbours_A": {"Ir": [2.46, 2.47, 2.48, 2.55, 2.66, 2.69, 2.99, 3.02]}, "next_atom_beyond_those_A": 3.43, "Voronoi_volume_A3": 17.0, "Bader_charge_e": 0.16}, "top_over_its_two_ends_eV": {"r²SCAN+rVV10": [2.34, 2.34]}, "top_over_the_lowest_form_eV": {"r²SCAN+rVV10": 2.34}}, {"hop": 4, "between_forms": ["A", "C"], "atoms_that_move_A": [["Ir", 2.64]], "Ir_at_the_top": {"height_A": -3.74, "neighbours_A": {"Ir": [2.46, 2.46, 2.48, 2.56, 2.66, 2.69, 3.01, 3.04]}, "next_atom_beyond_those_A": 3.42, "Voronoi_volume_A3": 17.1, "Bader_charge_e": 0.16}, "top_over_its_two_ends_eV": {"r²SCAN+rVV10": [2.35, 2.34]}, "top_over_the_lowest_form_eV": {"r²SCAN+rVV10": 2.35}}], "lowest_route_along_[-101]": {"hops_in_a_repeat": 5, "repeat_A": {"[-101]": 2.71, "[1-21]": 9.39}, "highest_hop": 4, "migration_barrier_eV": {"r²SCAN+rVV10": 2.35, "rev-vdW-DF2": 2.21, "RPBE+D4": 2.4}}, "lowest_route_along_[1-21]": {"hops_in_a_repeat": 5, "repeat_A": {"[-101]": 2.71, "[1-21]": 9.39}, "highest_hop": 4, "migration_barrier_eV": {"r²SCAN+rVV10": 2.35, "rev-vdW-DF2": 2.21, "RPBE+D4": 2.4}}}, {"defect": "the Ir interstitial", "searched": {"PET-MAD": {"starts": 133, "forms": 15, "paths": 410}, "r²SCAN+rVV10": {"forms": 7, "paths": 4, "further_tops_looked_at": 5}}, "forms": [{"form": "A", "Ir_atom_farthest_off_a_site": {"height_A": 0.17, "neighbours_A": {"C": [2.28, 2.28, 2.28, 2.29, 2.29, 2.29], "Ir": [2.51, 2.52, 2.52]}, "next_atom_beyond_those_A": 3.3, "Voronoi_volume_A3": 14.5, "from_the_nearest_Ir_site_A": 2.46, "Bader_charge_e": 0.25}, "host_atoms_well_off_their_sites": 1, "over_the_lowest_form_eV": {"r²SCAN+rVV10": 0.0}}, {"form": "B", "Ir_atom_farthest_off_a_site": {"height_A": 0.23, "neighbours_A": {"C": [2.21, 2.25, 2.27, 2.27, 2.29, 2.32], "Ir": [2.49, 2.49, 2.63]}, "next_atom_beyond_those_A": 3.22, "Voronoi_volume_A3": 14.6, "from_the_nearest_Ir_site_A": 2.43, "Bader_charge_e": 0.26}, "host_atoms_well_off_their_sites": 1, "over_the_lowest_form_eV": {"r²SCAN+rVV10": 0.14}}, {"form": "C", "Ir_atom_farthest_off_a_site": {"height_A": 0.16, "neighbours_A": {"C": [2.21, 2.24, 2.24, 2.35, 2.36, 2.41], "Ir": [2.43, 2.51, 2.65]}, "next_atom_beyond_those_A": 3.14, "Voronoi_volume_A3": 14.6, "from_the_nearest_Ir_site_A": 2.27, "Bader_charge_e": 0.24}, "host_atoms_well_off_their_sites": 1, "over_the_lowest_form_eV": {"r²SCAN+rVV10": 0.22}}, {"form": "D", "Ir_atom_farthest_off_a_site": {"height_A": 0.22, "neighbours_A": {"C": [2.18, 2.19, 2.23, 2.35, 2.39, 2.44], "Ir": [2.42, 2.59, 2.62]}, "next_atom_beyond_those_A": 3.07, "Voronoi_volume_A3": 14.8, "from_the_nearest_Ir_site_A": 2.26, "Bader_charge_e": 0.25}, "host_atoms_well_off_their_sites": 1, "over_the_lowest_form_eV": {"r²SCAN+rVV10": 0.43}}, {"form": "E", "Ir_atom_farthest_off_a_site": {"height_A": -0.0, "neighbours_A": {"C": [2.11, 2.28, 2.5, 2.64], "Ir": [2.43, 2.44, 2.46]}, "next_atom_beyond_those_A": 2.84, "Voronoi_volume_A3": 15.7, "from_the_nearest_Ir_site_A": 2.31, "Bader_charge_e": 0.13}, "host_atoms_well_off_their_sites": 1, "over_the_lowest_form_eV": {"r²SCAN+rVV10": 0.52}}, {"form": "F", "Ir_atom_farthest_off_a_site": {"height_A": 0.0, "neighbours_A": {"C": [2.11, 2.27, 2.48, 2.63], "Ir": [2.44, 2.44, 2.46]}, "next_atom_beyond_those_A": 2.87, "Voronoi_volume_A3": 15.7, "from_the_nearest_Ir_site_A": 2.31, "Bader_charge_e": 0.13}, "host_atoms_well_off_their_sites": 1, "over_the_lowest_form_eV": {"r²SCAN+rVV10": 0.62}}], "formation_energy_eV": {"r²SCAN+rVV10": 1.12, "rev-vdW-DF2": 1.05, "RPBE+D4": 1.76}, "main_hops": [{"hop": 1, "between_forms": ["F", "B"], "atoms_that_move_A": [["Ir", 1.31]], "Ir_at_the_top": {"height_A": 0.03, "neighbours_A": {"C": [2.13, 2.27, 2.34, 2.66], "Ir": [2.41, 2.43, 2.58]}, "next_atom_beyond_those_A": 2.79, "Voronoi_volume_A3": 15.5, "Bader_charge_e": 0.15}, "top_over_its_two_ends_eV": {"r²SCAN+rVV10": [0.01, 0.5]}, "top_over_the_lowest_form_eV": {"r²SCAN+rVV10": 0.63}}, {"hop": 2, "between_forms": ["F", "E"], "atoms_that_move_A": [["Ir", 2.79]], "Ir_at_the_top": {"height_A": 0.08, "neighbours_A": {"C": [2.15, 2.17, 2.44, 2.48], "Ir": [2.4, 2.44]}, "next_atom_beyond_those_A": 2.78, "Voronoi_volume_A3": 15.4, "Bader_charge_e": 0.16}, "top_over_its_two_ends_eV": {"r²SCAN+rVV10": [0.15, 0.25]}, "top_over_the_lowest_form_eV": {"r²SCAN+rVV10": 0.77}}, {"hop": 3, "between_forms": ["E", "E"], "atoms_that_move_A": [["Ir", 2.62]], "Ir_at_the_top": {"height_A": 0.05, "neighbours_A": {"C": [2.13, 2.14]}, "next_atom_beyond_those_A": 2.39, "Voronoi_volume_A3": 15.6, "Bader_charge_e": 0.14}, "top_over_its_two_ends_eV": {"r²SCAN+rVV10": [0.34, 0.34]}, "top_over_the_lowest_form_eV": {"r²SCAN+rVV10": 0.86}}, {"hop": 4, "between_forms": ["B", "F"], "atoms_that_move_A": [["Ir", 1.71]], "Ir_at_the_top": {"height_A": 0.05, "neighbours_A": {"C": [2.1, 2.27, 2.37], "Ir": [2.4, 2.4]}, "next_atom_beyond_those_A": 2.69, "Voronoi_volume_A3": 15.7, "Bader_charge_e": 0.14}, "top_over_its_two_ends_eV": {"r²SCAN+rVV10": [0.75, 0.26]}, "top_over_the_lowest_form_eV": {"r²SCAN+rVV10": 0.88}}], "lowest_route_along_[-101]": {"hops_in_a_repeat": 5, "repeat_A": {"[-101]": 6.78, "[1-21]": 7.04}, "highest_hop": 4, "migration_barrier_eV": {"r²SCAN+rVV10": 0.88, "rev-vdW-DF2": 0.79, "RPBE+D4": 0.57}}, "lowest_route_along_[1-21]": {"hops_in_a_repeat": 5, "repeat_A": {"[-101]": 6.78, "[1-21]": 7.04}, "highest_hop": 4, "migration_barrier_eV": {"r²SCAN+rVV10": 0.88, "rev-vdW-DF2": 0.79, "RPBE+D4": 0.57}}}], "result": {"in the perfect crystal": {"carried_in_r²SCAN+rVV10_by": "the Ir vacancy", "activation_energy_eV": {"r²SCAN+rVV10": 4.61, "rev-vdW-DF2": 4.38, "RPBE+D4": 5.4}}, "along [-101]": {"carried_in_r²SCAN+rVV10_by": "the Ir interstitial", "activation_energy_eV": {"r²SCAN+rVV10": 2.0, "rev-vdW-DF2": 1.84, "RPBE+D4": 2.32}}, "along [1-21]": {"carried_in_r²SCAN+rVV10_by": "the Ir interstitial", "activation_energy_eV": {"r²SCAN+rVV10": 2.0, "rev-vdW-DF2": 1.84, "RPBE+D4": 2.32}}, "easiest_direction_less_the_perfect_crystal_eV": {"r²SCAN+rVV10": -2.61, "rev-vdW-DF2": -2.55, "RPBE+D4": -3.07}, "agreement": "The methods agree on the sign. In r²SCAN+rVV10, rev-vdW-DF2 and RPBE+D4 the activation energy is lower along the interface. They span 0.52 eV, or 17% of the largest.", "log10_rates": {"about": "The common logarithm of (kT/h) exp(−E/kT), per second, with that activation energy as E. The prefactor is assumed, and entropies and correlation are left out, so it may be off by a few powers of ten.", "at_100_C": {"easiest direction": {"r²SCAN+rVV10": -14.1, "rev-vdW-DF2": -12.0, "RPBE+D4": -18.4, "spread": 6.4}, "perfect crystal": {"r²SCAN+rVV10": -49.4, "rev-vdW-DF2": -46.3, "RPBE+D4": -60.0, "spread": 13.7}}, "at_400_C": {"easiest direction": {"r²SCAN+rVV10": -1.8, "rev-vdW-DF2": -0.6, "RPBE+D4": -4.2, "spread": 3.6}, "perfect crystal": {"r²SCAN+rVV10": -21.4, "rev-vdW-DF2": -19.6, "RPBE+D4": -27.3, "spread": 7.7}}}}, "structures": {"of": "the Ir interstitial, at the interface, relaxed in r²SCAN+rVV10", "cell_A": [[9.4881, 2.3477, 0.0], [-6.7772, 7.0431, 0.0], [0.0, 0.0, 21.2201]], "interface_at_z_A": 10.61, "symbols": "C C C C C C C C C C C C C C C C C C C C C C C C C C C C C C C C Ir Ir Ir Ir Ir Ir Ir Ir Ir Ir Ir Ir Ir C C C C C C C C C C C C C C C C C C C C C C C C C C C C C C C C Ir Ir Ir Ir Ir Ir Ir Ir Ir Ir Ir Ir Ir Ir Ir Ir Ir Ir Ir Ir Ir Ir Ir Ir Ir Ir Ir Ir Ir Ir Ir Ir Ir Ir Ir Ir Ir Ir Ir Ir Ir Ir Ir Ir Ir Ir Ir Ir Ir Ir Ir Ir Ir Ir Ir Ir Ir Ir Ir Ir Ir Ir Ir Ir Ir Ir", "lowest_form_A": [[-4.4, 7.62, 15.68], [3.39, 1.55, 15.66], [-2.71, 5.86, 15.68], [-1.7, 6.84, 15.68], [-2.03, 8.21, 15.66], [5.76, 2.14, 15.66], [-1.02, 4.1, 15.68], [-0.0, 5.08, 15.68], [-0.34, 6.44, 15.68], [0.68, 7.42, 15.68], [0.34, 8.79, 15.68], [8.13, 2.73, 15.68], [0.68, 2.34, 15.68], [1.7, 3.31, 15.66], [1.36, 4.68, 15.66], [2.37, 5.66, 15.66], [2.03, 7.03, 15.68], [3.05, 8.01, 15.68], [2.71, 9.38, 15.7], [1.02, 0.97, 15.68], [3.05, 2.92, 15.64], [4.07, 3.9, 15.63], [3.73, 5.27, 15.64], [4.74, 6.25, 15.66], [4.4, 7.62, 15.68], [-4.07, 6.25, 15.68], [5.42, 3.51, 15.64], [6.44, 4.49, 15.66], [6.1, 5.86, 15.66], [-2.37, 4.49, 15.68], [7.79, 4.1, 15.68], [-0.68, 2.73, 15.68], [2.71, 9.38, 19.13], [-1.36, 2.33, 19.13], [-2.71, 4.68, 19.13], [-4.07, 7.03, 19.13], [1.35, 2.34, 19.13], [0.0, 4.69, 19.13], [-1.36, 7.03, 19.13], [4.06, 2.34, 19.13], [2.71, 4.69, 19.13], [1.36, 7.03, 19.13], [6.78, 2.33, 19.13], [5.42, 4.68, 19.13], [4.07, 7.03, 19.13], [-4.4, 7.62, 12.44], [-3.04, 7.22, 12.42], [-2.7, 5.86, 12.4], [-1.35, 5.47, 12.39], [-2.02, 8.19, 12.47], [-0.67, 7.81, 12.43], [-1.01, 4.1, 12.4], [0.34, 3.71, 12.43], [-0.33, 6.44, 12.4], [1.02, 6.05, 12.42], [0.35, 8.79, 12.44], [1.7, 8.4, 12.42], [0.68, 2.33, 12.44], [2.02, 1.93, 12.48], [1.34, 4.69, 12.47], [2.7, 4.3, 12.57], [2.04, 7.03, 12.44], [3.39, 6.66, 12.48], [2.72, 9.38, 12.42], [-5.42, 6.64, 12.42], [3.04, 2.91, 12.56], [4.41, 2.51, 12.57], [3.73, 5.28, 12.56], [5.1, 4.89, 12.57], [4.41, 7.62, 12.44], [-3.72, 4.88, 12.43], [5.44, 3.51, 12.56], [6.8, 3.11, 12.48], [6.12, 5.87, 12.47], [-2.02, 3.12, 12.42], [7.8, 4.1, 12.44], [-0.33, 1.36, 12.42], [-5.42, 6.25, 0.07], [-0.0, 1.55, 0.07], [-1.36, 3.9, 0.08], [-2.71, 6.25, 0.08], [2.71, 1.55, 0.07], [1.35, 3.9, 0.08], [-0.0, 6.25, 0.08], [5.42, 1.55, 0.08], [4.07, 3.9, 0.08], [2.71, 6.25, 0.07], [1.36, 8.6, 0.07], [6.78, 3.9, 0.07], [5.42, 6.25, 0.08], [-4.07, 5.47, 2.27], [1.36, 0.77, 2.27], [0.0, 3.12, 2.27], [-1.36, 5.47, 2.27], [-2.71, 7.82, 2.27], [2.71, 3.12, 2.27], [1.36, 5.47, 2.27], [-0.0, 7.82, 2.27], [5.42, 3.12, 2.27], [4.07, 5.47, 2.27], [2.71, 7.82, 2.27], [8.13, 3.12, 2.27], [-2.71, 3.12, 2.27], [-2.71, 4.69, 4.49], [-4.07, 7.02, 4.49], [1.36, 2.33, 4.49], [-0.01, 4.68, 4.49], [-1.35, 7.02, 4.49], [4.07, 2.33, 4.49], [2.7, 4.69, 4.49], [1.35, 7.04, 4.49], [6.78, 2.34, 4.49], [5.43, 4.69, 4.49], [4.07, 7.03, 4.49], [2.71, 9.38, 4.5], [-1.35, 2.34, 4.49], [-1.36, 3.9, 6.69], [-2.71, 6.25, 6.69], [2.72, 1.56, 6.69], [1.36, 3.9, 6.69], [0.0, 6.25, 6.69], [5.42, 1.56, 6.69], [4.07, 3.9, 6.68], [2.71, 6.24, 6.69], [1.35, 8.6, 6.69], [6.77, 3.9, 6.69], [5.42, 6.24, 6.69], [-5.42, 6.24, 6.69], [0.0, 1.55, 6.69], [0.0, 3.12, 8.86], [-1.36, 5.47, 8.87], [-2.71, 7.78, 8.85], [2.65, 3.08, 8.87], [1.33, 5.48, 8.85], [-0.0, 7.81, 8.86], [5.49, 3.08, 8.87], [4.06, 5.54, 8.87], [2.71, 7.82, 8.86], [8.14, 3.12, 8.86], [-2.69, 3.14, 8.85], [-4.07, 5.46, 8.86], [1.35, 0.77, 8.86], [4.07, 3.9, 10.78]], "top_of_the_easiest_route_A": [[-4.4, 7.62, 15.68], [3.39, 1.55, 15.66], [-2.71, 5.86, 15.68], [-1.7, 6.84, 15.68], [-2.03, 8.21, 15.66], [5.76, 2.14, 15.66], [-1.02, 4.1, 15.68], [0.0, 5.08, 15.68], [-0.34, 6.44, 15.68], [0.68, 7.42, 15.68], [0.34, 8.79, 15.68], [8.13, 2.73, 15.68], [0.68, 2.34, 15.68], [1.7, 3.31, 15.66], [1.36, 4.68, 15.66], [2.37, 5.66, 15.66], [2.03, 7.03, 15.68], [3.05, 8.01, 15.68], [2.71, 9.38, 15.7], [1.02, 0.97, 15.68], [3.05, 2.92, 15.64], [4.07, 3.9, 15.63], [3.73, 5.27, 15.64], [4.74, 6.25, 15.66], [4.4, 7.62, 15.68], [-4.07, 6.25, 15.68], [5.42, 3.51, 15.64], [6.44, 4.49, 15.66], [6.1, 5.86, 15.66], [-2.37, 4.49, 15.68], [7.79, 4.1, 15.68], [-0.68, 2.73, 15.68], [2.71, 9.38, 19.13], [-1.36, 2.33, 19.13], [-2.71, 4.68, 19.13], [-4.07, 7.03, 19.13], [1.35, 2.34, 19.13], [0.0, 4.69, 19.13], [-1.36, 7.03, 19.13], [4.06, 2.34, 19.13], [2.71, 4.69, 19.13], [1.36, 7.03, 19.13], [6.78, 2.33, 19.13], [5.42, 4.68, 19.13], [4.07, 7.03, 19.13], [-4.4, 7.64, 12.48], [-3.06, 7.25, 12.56], [-2.71, 5.88, 12.56], [-1.35, 5.47, 12.61], [-2.04, 8.23, 12.56], [-0.67, 7.84, 12.59], [-1.0, 4.1, 12.52], [0.35, 3.72, 12.5], [-0.31, 6.46, 12.71], [1.05, 6.06, 12.6], [0.36, 8.82, 12.53], [1.71, 8.42, 12.52], [0.69, 2.35, 12.45], [2.04, 1.96, 12.45], [1.38, 4.69, 12.52], [2.72, 4.31, 12.43], [2.06, 7.05, 12.54], [3.4, 6.66, 12.44], [2.72, 9.4, 12.46], [-5.41, 6.66, 12.46], [3.06, 2.94, 12.43], [4.41, 2.55, 12.46], [3.74, 5.29, 12.41], [5.1, 4.89, 12.39], [4.42, 7.64, 12.44], [-3.72, 4.9, 12.45], [5.44, 3.53, 12.41], [6.79, 3.14, 12.44], [6.11, 5.88, 12.42], [-2.02, 3.13, 12.44], [7.81, 4.11, 12.43], [-0.33, 1.38, 12.45], [-5.43, 6.25, 0.07], [-0.0, 1.56, 0.07], [-1.36, 3.9, 0.07], [-2.72, 6.25, 0.08], [2.71, 1.56, 0.07], [1.35, 3.9, 0.07], [-0.0, 6.25, 0.07], [5.42, 1.56, 0.07], [4.06, 3.9, 0.07], [2.71, 6.25, 0.07], [1.35, 8.6, 0.07], [6.77, 3.9, 0.07], [5.42, 6.25, 0.07], [-4.07, 5.47, 2.27], [1.35, 0.78, 2.26], [-0.01, 3.13, 2.27], [-1.36, 5.47, 2.27], [-2.72, 7.82, 2.27], [2.7, 3.13, 2.27], [1.35, 5.47, 2.27], [-0.01, 7.82, 2.27], [5.42, 3.12, 2.27], [4.06, 5.47, 2.27], [2.7, 7.82, 2.27], [8.12, 3.12, 2.26], [-2.72, 3.12, 2.27], [-2.72, 4.68, 4.49], [-4.08, 7.04, 4.49], [1.35, 2.35, 4.49], [-0.0, 4.68, 4.49], [-1.37, 7.04, 4.49], [4.05, 2.35, 4.49], [2.7, 4.69, 4.49], [1.35, 7.04, 4.48], [6.77, 2.34, 4.48], [5.41, 4.69, 4.49], [4.06, 7.04, 4.49], [2.72, 9.39, 4.47], [-1.36, 2.32, 4.47], [-1.36, 3.88, 6.66], [-2.72, 6.25, 6.68], [2.72, 1.55, 6.71], [1.35, 3.92, 6.71], [-0.01, 6.26, 6.68], [5.42, 1.56, 6.68], [4.05, 3.91, 6.69], [2.69, 6.25, 6.7], [1.37, 8.6, 6.65], [6.77, 3.9, 6.67], [5.4, 6.25, 6.68], [-5.43, 6.25, 6.68], [0.0, 1.56, 6.67], [-0.01, 3.12, 8.85], [-1.49, 5.34, 8.81], [-2.7, 7.8, 8.89], [2.69, 3.13, 8.87], [1.32, 5.5, 8.9], [0.03, 8.0, 8.81], [5.38, 3.16, 8.86], [4.03, 5.48, 8.87], [2.7, 7.84, 8.85], [8.15, 3.14, 8.85], [-2.74, 3.1, 8.85], [-4.12, 5.47, 8.86], [1.35, 0.78, 8.86], [-0.7, 6.65, 10.66]]}, "run_times": ["r²SCAN+rVV10 stresses of the perfect crystal, for its lattice, in the DFT code (1 atoms): 8 s on 16 vCPUs (AMD EPYC).", "search for forms and paths on the learned potential PET-MAD, 2 runs (141 to 143 atoms): 347 to 2,588 s each on 16 vCPUs (Intel Xeon).", "r²SCAN+rVV10 relaxations of forms, paths and saddles in the DFT code, 33 runs (107 to 143 atoms): 169 to 5,303 s each on 8 vCPUs (AMD EPYC, AMD EPYC 9755, Intel Xeon).", "search for forms and paths on the learned potential PET-MAD, 14 runs (107 to 143 atoms): 2 to 1,619 s each on 8 vCPUs (AMD EPYC, Intel Xeon).", "r²SCAN+rVV10 single point, with a search for lower electronic states, in the DFT code, 17 runs (141 to 143 atoms): 43 to 61 s each on one H100.", "rev-vdW-DF2 stresses of the perfect crystal, for its lattice, in the DFT code (1 atoms): 9 s on 16 vCPUs (AMD EPYC).", "rev-vdW-DF2 single point, with a search for lower electronic states, in the DFT code, 7 runs (141 to 143 atoms): 19 to 24 s each on one H100.", "RPBE+D4 stresses of the perfect crystal, for its lattice, in the DFT code (1 atoms): 8 s on 16 vCPUs (AMD EPYC).", "RPBE+D4 single point, with a search for lower electronic states, in the DFT code, 7 runs (141 to 143 atoms): 19 to 20 s each on one H100.", "r²SCAN+rVV10 single point, with a search for lower electronic states, in the DFT code, 2 runs (143 atoms): 729 to 1,320 s each on 16 vCPUs (AMD EPYC, Intel Xeon).", "r²SCAN+rVV10 single point, with a search for lower electronic states, in the DFT code, 6 runs (107 to 142 atoms): 38 to 57 s each on one H200.", "rev-vdW-DF2 single point, with a search for lower electronic states, in the DFT code, 6 runs (107 to 142 atoms): 19 to 28 s each on one H200.", "RPBE+D4 single point, with a search for lower electronic states, in the DFT code, 6 runs (107 to 142 atoms): 16 to 27 s each on one H200."]}